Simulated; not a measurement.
{"series": "Competing phases: perovskite CaTiO₃ with n times 1 K for Ca and 1 Nb for Ti, with its cations in a quasi-random order, stress-free", "what_changes": "the share", "about": "These values are gathered from the members' own records, and the series may have further members that aren't given here. A pair of members is compared in the methods that have both. The methods disagree on it if two put it in opposite orders, each by more than any stated margin, and it's otherwise too close to tell if one is within that margin. Signs are counted likewise. A percentage is null where the mean size is within the margin. Agreement between methods doesn't show that they're right.", "quantities": [{"quantity": "its energy over the compounds into which it could split, in meV per formula unit", "methods_and_checks": ["DFT in VASP at 0 K, in small ordered cells, from structures that the learned potential PET-MAD proposed. Each functional has its own relaxations, but for HSE06, which is on the r²SCAN+rVV10 structures. For such cells it has no check against measurements. A doped cell is one arrangement in one shape of cell, either of which can decide the sign of a change."], "members": [{"member": "n = 1 in 8 formula units, Ca₇KTi₇NbO₂₄", "r²SCAN+rVV10": 85.5, "PBEsol": 81.5, "LDA": 84.6, "HSE06": 81.9}, {"member": "n = 2 in 8 formula units, Ca₆K₂Ti₆Nb₂O₂₄", "note": "As the cell repeats, its added K and Nb atoms form endless rows of sites under 4 Å apart. ", "r²SCAN+rVV10": 112.2, "PBEsol": 105.8, "LDA": 117.5, "HSE06": 104.7}, {"member": "n = 4 in 8 formula units, Ca₄K₄Ti₄Nb₄O₂₄", "note": "As the cell repeats, its added K and Nb atoms form an endless network of sites under 4 Å apart. ", "r²SCAN+rVV10": 177.6, "PBEsol": 167.4, "LDA": 177.6, "HSE06": 172.9}], "agreement": {"margin": 1.5, "all methods": {"on_each_member's_sign": {"agree": 3, "disagree": 0}, "on_each_pair's_order": {"agree": 3, "disagree": 0}}, "PBEsol against r²SCAN+rVV10": {"on_each_member's_sign": {"agree": 3, "disagree": 0}, "on_each_pair's_order": {"agree": 3, "disagree": 0}, "mean_difference": -6.87, "mean_absolute_difference_as_percent_of_the_mean_size": 5.5, "mean_absolute_difference_in_changes_between_members_as_percent_of_their_mean_size": 6.7}, "LDA against r²SCAN+rVV10": {"on_each_member's_sign": {"agree": 3, "disagree": 0}, "on_each_pair's_order": {"agree": 3, "disagree": 0}, "mean_difference": 1.47, "mean_absolute_difference_as_percent_of_the_mean_size": 1.7, "mean_absolute_difference_in_changes_between_members_as_percent_of_their_mean_size": 6.7}, "HSE06 against r²SCAN+rVV10": {"on_each_member's_sign": {"agree": 3, "disagree": 0}, "on_each_pair's_order": {"agree": 3, "disagree": 0}, "mean_difference": -5.27, "mean_absolute_difference_as_percent_of_the_mean_size": 4.2, "mean_absolute_difference_in_changes_between_members_as_percent_of_their_mean_size": 4.2}}}]}